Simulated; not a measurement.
{"formula": "CaPd2Ga3", "space_group": "P6/mmm", "property": "Bader charges", "method": {"name": "r²SCAN, with Bader's analysis of the density", "program": "our DFT code", "known_error": "In our tests on over 100 crystals, our DFT code's and VASP's mean charges of an element differed by 0.01 e in the median, and by about 0.3 e at most, in perchlorates, where our DFT code's match a calculation with all the electrons."}, "notes": ["A Bader charge is not an oxidation state: in a salt it's usually smaller, and in an alloy it also counts how the atoms share the space.", "Our own script averages the atoms' charges, and gives any maximum of the density on a bond between two like atoms of a non-metal or metalloid to those atoms.", "Electrons between the atoms, as in an electride, count as an atom's unless the density has a maximum there."], "caution": "The crystal's structure or ground state is in some doubt; see the notes after the results.", "structure": {"cell": {"a": 9.341, "c": 4.247}, "sites": [["Ca", "1a", 0, 0, 0], ["Ca", "2d", "1/3", "2/3", 0.5], ["Pd", "6l", 0.1839, 0.3678, 0], ["Ga", "3f", 0.5, 0, 0], ["Ga", "6k", 0.3006, 0, 0.5]], "relaxed_in": "r²SCAN", "starting_structure": "a guess, made by putting other elements into another crystal's structure, and relaxing or resizing it with learned potentials"}, "values": {"mean_charges_e": {"Ca": 1.42, "Pd": -0.87, "Ga": 0.11}, "mean_basin_volumes_Å3": {"Ca": 13.8, "Pd": 20.8, "Ga": 17.2}}, "ground_state": {"method": "r²SCAN", "program": "our DFT code", "energy_above_hull_meV_per_atom": 16, "magnetic_order": "none"}, "notes_on_the_results": {"notes": ["The remaining notes are on the crystal's structure and ground state.", "Learned potentials relaxed some other structures of this formula and put them higher, and DFT didn't calculate them, so one may still be lower."]}, "run_times": {"this_property": ["Our DFT code, r²SCAN single point with Bader charges (18 atoms, 324 k-points): 84 s on 4 vCPUs (Intel Xeon)."]}}